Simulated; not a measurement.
{"formula": "CaAu5In2", "space_group": "Immm", "property": "Bader charges", "method": {"name": "r²SCAN, with Bader's analysis of the density", "program": "our DFT code", "known_error": "In our tests on over 100 crystals, our DFT code's and VASP's mean charges of an element differed by 0.01 e in the median, and by about 0.3 e at most, in perchlorates, where our DFT code's match a calculation with all the electrons."}, "notes": ["Sites are numbered by element in the order of the structure's list, and are given only where an element's atoms differ by 0.05 e or more.", "A Bader charge is not an oxidation state: in a salt it's usually smaller, and in an alloy it also counts how the atoms share the space.", "Our own script averages the atoms' charges, and gives any maximum of the density on a bond between two like atoms of a non-metal or metalloid to those atoms.", "Electrons between the atoms, as in an electride, count as an atom's unless the density has a maximum there.", "The values leave out spin–orbit coupling."], "values": {"mean_charges_e": {"Ca": 1.48, "Au": -0.61, "In": 0.79}, "charges_of_unlike_sites_e": {"Au1": -0.35, "Au2": -0.68}, "mean_basin_volumes_Å3": {"Ca": 13.9, "Au": 24.3, "In": 19.3}}, "structure": {"cell": {"a": 4.166, "b": 6.61, "c": 12.637}, "sites": [["Ca", "2a", 0, 0, 0], ["Au", "2d", 0.5, 0, 0.5], ["Au", "8l", 0, 0.22, 0.3861], ["In", "4j", 0.5, 0, 0.2699]], "relaxed_in": "r²SCAN", "starting_structure": "a guess, made by putting other elements into a known structure and scaling its cell"}, "ground_state": {"method": "r²SCAN", "program": "our DFT code", "energy_above_hull_meV_per_atom": 58, "magnetic_order": "none"}, "run_times": {"this_property": ["Our DFT code, r²SCAN single point with Bader charges (8 atoms, 480 k-points): 31 s on 4 vCPUs (AMD EPYC)."]}}